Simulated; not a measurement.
{"title": "Diffusion of Ir through NbO-type WN, as an interstitial", "series": ["Guests in NbO-type WN, between the sites", "Ir in conducting nitrides, between the sites"], "method": "Plane-wave PAW DFT in our DFT code, in a neutral periodic cell of the ideal crystal, of fixed size, at 0 K, with no zero-point energy or spin–orbit coupling. The learned potentials PET-MAD-S 1.6 and PET-OMat-S 1.0 proposed starting structures, and give none of the values. r²SCAN relaxed them with quicker settings: a 2×2×2 k-mesh, a smearing of 0.2 eV, coarser grids, larger cores for a host's late metals, and plane waves that fade out around 390 eV. r²SCAN's energies are single points at those structures, on a 6×6×6 mesh (interpolated from a coarser one) with that cutoff at 570 eV and a search for lower electronic and magnetic states, and are extrapolated from a smearing of 0.1 eV to none. PBEsol, RPBE and optB86b-vdW gave single points on the coarse mesh, with spin only where r²SCAN has moments and with those structures stretched to each one's own lattice, and take r²SCAN's correction for the mesh.", "search": "As the barrier was high, each potential led a search of its own. In the one that is kept, the potential found 69 forms and tried 328 paths between them. Over both, r²SCAN made 81 relaxations, screened the saddles that could matter by single points, and made 62 climbing-image elastic bands, from bent starts. No saddle's vibrations were calculated. The search lets the guest push out a host atom that stays near, but adds no other defect to the ideal crystal. This is diffusion through the perfect lattice, while in a real film grain boundaries are often much faster.", "definitions": "The migration barrier is the highest saddle of the lowest path found on which the guest can travel without end, over the defect's lowest form. The highest saddle over the guest's own element is the solution energy plus the barrier. The guest comes from face-centred cubic Ir. A relaxation volume is by how much the defect would swell a free crystal, and directions are on the conventional cell's three axes.", "known_errors": "Interstitials' barriers in compounds haven't been checked against measurements. In tests, a final mesh 1.6 times as dense moved 9 barriers by 0.01 eV on average (0.4% of their size, and 0.03 eV at most), and 21 vacancies' formation energies by 0.03 eV on average (1.4% of their size, and 0.13 eV at most). Cells of twice the size moved 14 barriers by 0.09 eV on average (3.0% of their size, and 0.39 eV at most), and 12 vacancies' formation energies by 0.07 eV on average (2.3% of their size, and 0.29 eV at most). VASP in our DFT code's place moved 7 barriers by 0.01 eV on average (0.3% of their size, and 0.02 eV at most), and 4 vacancies' formation energies by 0.01 eV on average (0.3% of their size, and 0.02 eV at most). The search can miss a lower path or form. Of 53 routes that a test searched again, twice as hard and with other potentials, 4 ended with a saddle or a resting form over 0.1 eV lower, and 2 with one that much higher, by up to 23% of the barrier. ", "host": {"name": "NbO-type WN", "structure": "NbO type, which is rock salt with ordered vacancies on a quarter of both sites", "space_group": "Pm-3m (221)", "r²SCAN lattice constants, Å": [4.101, 4.101, 4.101], "r²SCAN bulk modulus, GPa": 371, "supercell": "96 sites, at least 11.6 Å from their images", "formation energy, eV per atom": {"r²SCAN": -0.48, "PBEsol": -0.55, "RPBE": -0.24, "optB86b-vdW": -0.54}, "r²SCAN mean Bader charges, e": {"W": 1.51, "N": -1.51}, "r²SCAN chemical potentials, in eV from the pure elements'": {"W-rich": {"W": 0.0, "N": -0.96}, "N-rich": {"W": -0.96, "N": 0.0}}}, "values": {"migration barrier, eV": {"r²SCAN": 4.97, "PBEsol": 5.41, "RPBE": 4.91, "optB86b-vdW": 5.11}, "solution energy, eV": {"r²SCAN": 3.02, "PBEsol": 2.57, "RPBE": 3.04, "optB86b-vdW": 2.71}, "highest saddle over the guest's own element, eV": {"r²SCAN": 7.99, "PBEsol": 7.97, "RPBE": 7.95, "optB86b-vdW": 7.82}, "directions": "That barrier is for travel in all three dimensions.", "with the guest never resting on a host atom's site": {"lowest such form over the lowest of all, eV": {"r²SCAN": 0.39, "PBEsol": 0.75, "RPBE": 0.49, "optB86b-vdW": 0.66}, "migration barrier from that form, eV": {"r²SCAN": 5.53, "PBEsol": 5.66, "RPBE": 5.19, "optB86b-vdW": 5.29}}, "agreement": "r²SCAN, PBEsol, RPBE and optB86b-vdW put the migration barrier from 4.91 to 5.41 eV, a spread of 10% of r²SCAN's value."}, "rates": {"about": "Each is log₁₀ of a rate in s⁻¹, as ν exp(−E/kT) with that functional's energy. ν is 6.2 THz, the frequency in a sine-shaped well of the limiting hop's r²SCAN height, length and mass. That leaves out the entropy and the number of equivalent hops, which can add two or more decades, and an error of 0.1 eV is 0.75 decades at 400 °C.", "one interstitial's passages over the highest saddle": {"100 °C": {"r²SCAN": -54.3, "PBEsol": -60.2, "RPBE": -53.5, "optB86b-vdW": -56.2}, "400 °C": {"r²SCAN": -24.4, "PBEsol": -27.7, "RPBE": -24.0, "optB86b-vdW": -25.4}, "800 °C": {"r²SCAN": -10.6, "PBEsol": -12.6, "RPBE": -10.3, "optB86b-vdW": -11.2}}}, "the lowest form, in r²SCAN": {"form": "The guest is on a site of W, 0.06 Å from its centre. An atom of W (3.2 Å from the guest) lies off the sites, 2.12 Å from an atom of N.", "guest's nearest atoms' distances, Å": {"N": [2.02, 2.05, 2.08, 2.11]}, "guest's Bader charge, e": 0.46, "guest's Bader volume, Å³": 14.6, "guest's moment, μB": 0.0, "relaxation volume, Å³": 7.6, "atoms around the guest (x y z from it, Å)": "N 0.00 0.03 2.02; N 0.00 -2.04 -0.05; N 0.00 2.08 -0.11; N 0.00 0.12 -2.11; W 2.01 -2.04 -0.04; W -2.01 -2.04 -0.04; W 2.04 0.03 2.02; W -2.04 0.03 2.02; W 2.11 2.11 -0.01; W -2.11 2.11 -0.01; W 2.10 -0.03 -2.14; W -2.10 -0.03 -2.14; W 0.00 2.29 -2.23; N 2.04 -2.02 1.99; N -2.04 -2.02 1.99"}, "the highest saddle, in r²SCAN": {"on a hop in which": "an atom of W moves 1.59 Å", "guest's nearest atoms' distances, Å": {"N": [2.07, 2.08, 2.09, 2.09, 2.2], "W": [2.69]}, "guest's Bader charge, e": 0.45, "guest's Bader volume, Å³": 12.8, "guest's moment, μB": 0.0, "relaxation volume, Å³": 14.2, "atoms around the guest (x y z from it, Å)": "N 0.00 -0.22 -2.06; N -2.07 -0.25 -0.05; N 2.07 -0.24 -0.05; N 0.01 -0.24 2.08; N 0.01 -2.20 -0.02; W -0.04 2.49 1.03; W 0.00 1.85 -2.03; W -2.14 1.78 -0.26; W 2.16 1.79 -0.10; W -1.99 -0.35 2.09; W 2.02 -0.19 2.08; W 2.16 -0.20 -2.17; W -2.16 -0.20 -2.17; W 0.01 -2.31 -2.13; W -2.10 -2.34 -0.02; W 2.10 -2.35 -0.04; W -0.01 -2.36 2.11; N -1.91 1.84 1.97"}, "path": {"about": "Energies here are r²SCAN's with the quicker settings, over form A, which is the lowest with the final ones. These hops can be repeated without end, and each round advances the guest by 4.1 Å along [0 0 1] on average.", "forms": {"A": {"energy, eV": 0.0, "form": "The guest is on a site of W, 0.06 Å from its centre. An atom of W (3.2 Å from the guest) lies off the sites, 2.12 Å from an atom of N."}, "B": {"energy, eV": 0.99, "form": "The guest is on a site of W, 0.3 Å from its centre. Empty or shared site: N (2.0 Å from the guest). An atom of N (2.5 Å from the guest) lies off the sites, 2.06 Å from an atom of W. An atom of W (2.6 Å from the guest) lies off the sites, 2.1 Å from an atom of N."}, "C": {"energy, eV": 2.37, "form": "The guest lies off the sites, 1.06 Å from the nearest. Empty or shared sites: N (1.1 Å from the guest), W (1.7 Å from the guest). An atom of W (2.7 Å from the guest) lies off the sites, 2.1 Å from an atom of N. An atom of N (2.9 Å from the guest) lies off the sites, 2.07 Å from an atom of W."}, "D": {"energy, eV": 2.35, "form": "The guest lies off the sites, 1.79 Å from the nearest. Empty or shared sites: N (1.8 Å from the guest), W (2.7 Å from the guest). An atom of N (3.4 Å from the guest) lies off the sites, 2.09 Å from an atom of W. An atom of W (3.5 Å from the guest) lies off the sites, 2.07 Å from an atom of N."}, "E": {"energy, eV": 4.84, "form": "The guest lies off the sites, 1.8 Å from the nearest. Empty or shared sites: N (1.8 Å from the guest), W (2.7 Å from the guest). An atom of W (2.7 Å from the guest) lies off the sites, 1.97 Å from an atom of N. An atom of N (3.2 Å from the guest) lies off the sites, 2.19 Å from an atom of W."}, "F": {"energy, eV": 1.35, "form": "The guest lies off the sites, 1.74 Å from the nearest. Empty or shared site: N (1.7 Å from the guest). An atom of N (3.4 Å from the guest) lies off the sites, 2.21 Å from an atom of W."}, "G": {"energy, eV": 0.31, "form": "The guest lies off the sites, 2.01 Å from the nearest."}}, "hops": [{"from": "A", "to": "B", "in which": "an atom of N moves 3.04 Å", "top, eV": 3.58}, {"from": "B", "to": "C", "in which": "the guest moves 1.65 Å", "top, eV": 2.47}, {"from": "C", "to": "D", "in which": "the guest moves 1.03 Å", "top, eV": 3.0}, {"from": "D", "to": "E", "in which": "an atom of W moves 1.12 Å", "top, eV": 4.84}, {"from": "E", "to": "F", "in which": "an atom of W moves 1.59 Å", "top, eV": 5.05}, {"from": "F", "to": "G", "in which": "an atom of N moves 2.89 Å", "top, eV": 4.0}, {"from": "G", "to": "F", "in which": "an atom of N moves 2.89 Å", "top, eV": 4.0}, {"from": "F", "to": "E", "in which": "an atom of W moves 1.59 Å", "top, eV": 5.05}, {"from": "E", "to": "D", "in which": "an atom of W moves 1.12 Å", "top, eV": 4.84}, {"from": "D", "to": "C", "in which": "the guest moves 1.03 Å", "top, eV": 3.0}, {"from": "C", "to": "B", "in which": "the guest moves 1.65 Å", "top, eV": 2.47}, {"from": "B", "to": "A", "in which": "an atom of N moves 3.04 Å", "top, eV": 3.58}]}, "run_times": ["r²SCAN relaxation of the perfect supercell, in our DFT code (96 atoms): 46 s on 16 vCPUs (AMD EPYC).", "r²SCAN single points at the full cutoff, on the fine mesh with a search for lower electronic states, and on the coarse mesh, in our DFT code (96 atoms): 2,065 s on 16 vCPUs (Intel Xeon).", "single points in PBEsol, RPBE, optB86b-vdW, in our DFT code (96 atoms): 148 s on 8 vCPUs (AMD EPYC).", "relaxations of a reference crystal or molecule in each functional, in our DFT code, 8 runs (1 to 6 atoms): 7 to 32 s each on 8 vCPUs (AMD EPYC).", "a search for forms and paths with the learned potential PET-OMat-S 1.0, which only proposes structures, 2 runs (97 atoms): 2,200 to 2,957 s each on 8 vCPUs (AMD EPYC).", "a stretch of the search for the lowest path, which is many r²SCAN relaxations and elastic bands, in our DFT code, 2 runs (97 atoms): 691 to 749 s each on one H100.", "a search for forms and paths with the learned potential PET-MAD-S 1.6, which only proposes structures (97 atoms): 5,699 s on 8 vCPUs (Intel Xeon).", "r²SCAN single points at the full cutoff, on the fine mesh with a search for lower electronic states, and on the coarse mesh, in our DFT code, 5 runs (97 atoms): 38 to 54 s each on one H100.", "single points in PBEsol, RPBE, optB86b-vdW, in our DFT code (97 atoms): 59 s on one H100."]}